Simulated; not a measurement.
{"formula": "Mg2Se3O8", "space_group": "C2/c", "property": "phonon spectrum", "method": {"name": "harmonic phonons by finite displacements in r²SCAN", "program": "The DFT code for the forces and phonopy 4.13 for the interpolation, with our own scripts for the force constants and sums", "known_error": "In our tests of r²SCAN on insulators without moments, the highest optical frequency at Γ, without any longitudinal shift, was typically 1.3% from the measured one (91 crystals) and the entropy at 298 K 1.2% (62), with nine in ten within about 6 and 4%, but one soft polar mode was 30% too low."}, "notes": ["The force constants are from frozen waves at 6 distinct wavevectors, on a superlattice that is at least 10 Å across.", "The LO–TO splitting is from Born charges and ε∞ found by perturbation theory with r²SCAN.", "The optical frequencies at Γ are without the shift of the longitudinal modes.", "The sums over the modes are given whether or not the crystal survives to each temperature, and leave out anharmonicity and thermal expansion.", "An instability between the calculated wavevectors could be missed, as could a weak one to a uniform strain.", "The Debye temperature is that of a Debye spectrum with the same mean frequency, and can lie far from the usual one, which rests on the sound waves.", "The dispersion's lines are in the reciprocal axes of the conventional cell, and run from Γ up to the wave that doubles the primitive cell. A point with * is interpolated, which is least sure for the lowest branches, and can make a real mode imaginary. At ζ = 0 the longitudinal modes have their shift for that direction.", "Wavevectors q are in the reciprocal axes of the conventional cell.", "The remaining notes are on the crystal's structure and ground state.", "The gap in r²SCAN is typically 20 to 30% too narrow, by our tests."], "caution": "The crystal's structure or ground state is in some doubt; see the notes after the results.", "values": {"has_imaginary_modes": false, "highest_frequency_cm-1": 878, "optical_frequencies_at_gamma_cm-1": [28, 61, 72, 78, 87, 101, 131, 136, 138, 138, 140, 154, 158, 164, 165, 168, 170, 183, 188, 196, 205, 218, 228, 235, 248, 248, 266, 282, 288, 292, 303, 318, 319, 319, 322, 326, 335, 335, 348, 360, 365, 376, 377, 403, 406, 413, 422, 423, 438, 438, 440, 490, 495, 497, 512, 524, 524, 540, 546, 597, 628, 649, 664, 718, 732, 735, 749, 778, 784, 790, 802, 824, 856, 865, 867], "highest_longitudinal_frequency_at_gamma_cm-1": 878, "frequencies_at_zone_boundary_cm-1": {"q = (1, 0, 0)": [28, 68, 70, 85, 92, 92, 94, 103, 106, 118, 121, 123, 137, 138, 143, 149, 161, 170, 177, 192, 196, 200, 206, 217, 218, 233, 246, 250, 252, 259, 264, 276, 286, 290, 300, 311, 321, 321, 324, 327, 331, 335, 346, 347, 370, 387, 417, 418, 419, 420, 444, 444, 447, 457, 498, 499, 499, 516, 529, 537, 543, 547, 590, 632, 676, 685, 719, 735, 742, 745, 781, 784, 785, 807, 843, 849, 869, 875], "q = (1/2, 1/2, 1/2)": [31, 62, 66, 73, 81, 94, 106, 114, 127, 130, 131, 132, 139, 143, 149, 158, 166, 167, 170, 181, 190, 207, 210, 211, 218, 223, 224, 227, 249, 253, 265, 266, 280, 282, 308, 313, 314, 321, 324, 336, 345, 361, 365, 367, 379, 379, 409, 416, 427, 429, 433, 436, 439, 443, 499, 500, 502, 504, 535, 538, 542, 552, 607, 645, 663, 687, 710, 715, 742, 756, 782, 785, 795, 797, 828, 836, 873, 876], "q = (0, 0, 1/2)": [40, 40, 42, 42, 62, 62, 97, 97, 122, 122, 138, 138, 141, 141, 146, 146, 158, 158, 173, 173, 188, 188, 200, 200, 226, 226, 238, 238, 278, 278, 285, 285, 304, 304, 316, 316, 322, 322, 334, 334, 342, 342, 369, 369, 372, 372, 409, 409, 424, 424, 431, 431, 444, 444, 492, 492, 516, 516, 524, 524, 544, 544, 623, 623, 657, 657, 733, 733, 744, 744, 784, 784, 803, 803, 857, 857, 866, 866], "q = (1/2, 1/2, 0)": [44, 55, 59, 74, 95, 101, 110, 111, 120, 123, 129, 134, 145, 146, 150, 152, 165, 170, 174, 175, 194, 199, 213, 217, 220, 220, 227, 236, 238, 246, 265, 273, 279, 283, 302, 311, 318, 318, 329, 331, 347, 351, 369, 369, 377, 379, 412, 415, 427, 433, 434, 435, 440, 442, 498, 501, 502, 504, 535, 538, 539, 554, 620, 626, 671, 684, 709, 714, 750, 751, 782, 783, 796, 798, 826, 836, 871, 877], "q = (1, 0, 1/2)": [60, 60, 76, 76, 90, 90, 95, 95, 113, 113, 136, 136, 137, 137, 152, 152, 161, 161, 171, 171, 201, 201, 215, 215, 220, 220, 248, 248, 258, 258, 268, 268, 288, 288, 307, 307, 314, 314, 322, 322, 340, 340, 342, 342, 381, 381, 417, 417, 420, 420, 443, 443, 454, 454, 497, 497, 511, 511, 532, 532, 545, 545, 605, 605, 687, 687, 731, 731, 739, 739, 784, 784, 793, 793, 845, 845, 873, 873]}, "dispersion_cm-1": {"(ζ, 0, 0)": {"ζ = 0": [0, 0, 0, 61, 72, 78, 79, 101, 131, 131, 136, 138, 140, 154, 158, 161, 164, 165, 168, 183, 187, 194, 196, 216, 218, 228, 235, 248, 248, 267, 282, 288, 292, 303, 319, 319, 322, 325, 326, 335, 342, 348, 365, 365, 376, 377, 406, 406, 413, 422, 438, 439, 440, 452, 490, 495, 497, 512, 524, 540, 541, 546, 628, 647, 649, 664, 718, 732, 735, 749, 778, 790, 802, 803, 853, 856, 865, 867], "ζ = 1/2*": [19, 38, 58, 72, 81, 84, 87, 102, 117, 119, 131, 135, 150, 150, 153, 155, 162, 162, 168, 190, 190, 192, 205, 208, 226, 230, 241, 245, 255, 261, 281, 286, 288, 295, 300, 309, 320, 327, 327, 335, 336, 346, 350, 355, 368, 382, 411, 414, 416, 421, 442, 442, 449, 452, 495, 495, 498, 514, 525, 537, 545, 545, 602, 638, 671, 674, 718, 735, 736, 748, 781, 787, 794, 806, 847, 851, 867, 872], "ζ = 1": [28, 68, 70, 85, 92, 92, 94, 103, 106, 118, 121, 123, 137, 138, 143, 149, 161, 170, 177, 192, 196, 200, 206, 217, 218, 233, 246, 250, 252, 259, 264, 276, 286, 290, 300, 311, 321, 321, 324, 327, 331, 335, 346, 347, 370, 387, 417, 418, 419, 420, 444, 444, 447, 457, 498, 499, 499, 516, 529, 537, 543, 547, 590, 632, 676, 685, 719, 735, 742, 745, 781, 784, 785, 807, 843, 849, 869, 875]}, "(0, ζ, 0)": {"ζ = 0": [0, 0, 0, 28, 61, 72, 78, 87, 102, 131, 136, 138, 138, 140, 154, 158, 165, 165, 168, 170, 183, 187, 196, 205, 218, 231, 235, 248, 250, 266, 282, 288, 292, 303, 318, 319, 320, 326, 335, 335, 346, 348, 360, 365, 376, 391, 403, 406, 413, 423, 429, 438, 439, 446, 490, 497, 501, 512, 524, 540, 546, 556, 597, 628, 664, 675, 718, 732, 735, 772, 778, 784, 790, 804, 824, 856, 865, 878], "ζ = 1/2*": [45, 56, 70, 81, 87, 95, 97, 121, 123, 129, 133, 141, 142, 143, 149, 156, 160, 167, 171, 174, 190, 201, 214, 215, 220, 222, 226, 237, 241, 244, 263, 281, 286, 292, 301, 305, 313, 319, 327, 330, 337, 351, 370, 370, 374, 380, 413, 414, 427, 432, 434, 438, 441, 441, 498, 500, 502, 503, 531, 537, 545, 552, 616, 636, 658, 689, 711, 714, 742, 759, 782, 784, 796, 798, 824, 837, 871, 878], "ζ = 1": [28, 68, 70, 85, 92, 92, 94, 103, 106, 118, 121, 123, 137, 138, 143, 149, 161, 170, 177, 192, 196, 200, 206, 217, 218, 233, 246, 250, 252, 259, 264, 276, 286, 290, 300, 311, 321, 321, 324, 327, 331, 335, 346, 347, 370, 387, 417, 418, 419, 420, 444, 444, 447, 457, 498, 499, 499, 516, 529, 537, 543, 547, 590, 632, 676, 685, 719, 735, 742, 745, 781, 784, 785, 807, 843, 849, 869, 875]}, "(0, 0, ζ)": {"ζ = 0": [0, 0, 0, 61, 72, 78, 79, 101, 103, 131, 136, 138, 139, 140, 154, 158, 164, 165, 168, 172, 183, 189, 196, 218, 223, 228, 235, 248, 248, 282, 288, 292, 299, 303, 319, 319, 322, 323, 326, 335, 345, 348, 362, 365, 376, 377, 406, 413, 420, 422, 438, 438, 439, 440, 490, 495, 512, 519, 524, 526, 540, 546, 620, 628, 649, 664, 732, 735, 738, 749, 778, 790, 802, 804, 856, 858, 865, 867], "ζ = 1/4*": [20, 23, 36, 56, 59, 75, 87, 102, 109, 131, 137, 137, 139, 141, 150, 156, 160, 161, 169, 173, 185, 190, 197, 207, 223, 231, 236, 241, 263, 282, 286, 289, 301, 305, 314, 321, 322, 324, 326, 338, 343, 346, 365, 367, 374, 376, 407, 411, 421, 423, 434, 434, 442, 443, 491, 494, 514, 518, 524, 525, 541, 545, 621, 626, 652, 662, 732, 734, 740, 747, 780, 788, 802, 804, 856, 858, 865, 867], "ζ = 1/2": [40, 40, 42, 42, 62, 62, 97, 97, 122, 122, 138, 138, 141, 141, 146, 146, 158, 158, 173, 173, 188, 188, 200, 200, 226, 226, 238, 238, 278, 278, 285, 285, 304, 304, 316, 316, 322, 322, 334, 334, 342, 342, 369, 369, 372, 372, 409, 409, 424, 424, 431, 431, 444, 444, 492, 492, 516, 516, 524, 524, 544, 544, 623, 623, 657, 657, 733, 733, 744, 744, 784, 784, 803, 803, 857, 857, 866, 866]}}, "density_of_states": {"bin_width_cm-1": 50, "percent_of_modes": [2, 7, 10, 9, 9, 7, 10, 6, 10, 3, 7, 1, 2, 3, 4, 6, 3, 3]}, "mean_frequency_cm-1": 379, "mean_frequency_by_element_cm-1": {"Mg": 304, "Se": 248, "O": 446}, "debye_temperature_of_the_mean_frequency_K": 726, "widest_gap_cm-1": 34, "branch_groups": [{"branches": 46, "range_cm-1": [0, 391], "kinetic_energy_percent": {"O": 47, "Se": 31, "Mg": 22}}, {"branches": 8, "range_cm-1": [403, 457], "kinetic_energy_percent": {"O": 71, "Mg": 17, "Se": 12}}, {"branches": 8, "range_cm-1": [490, 556], "kinetic_energy_percent": {"O": 87}}, {"branches": 4, "range_cm-1": [590, 698], "kinetic_energy_percent": {"O": 84, "Se": 15}}, {"branches": 4, "range_cm-1": [709, 772], "kinetic_energy_percent": {"O": 83, "Se": 16}}, {"branches": 4, "range_cm-1": [778, 807], "kinetic_energy_percent": {"O": 89, "Se": 11}}, {"branches": 4, "range_cm-1": [822, 878], "kinetic_energy_percent": {"O": 85, "Se": 15}}], "zero_point_energy_meV_per_atom": 70.4, "vibrational_free_energy_meV_per_atom": {"50 K": 70, "100 K": 68, "200 K": 59, "298 K": 42, "600 K": -44, "1000 K": -212}, "vibrational_entropy_J_per_K_mol_atoms": {"50 K": 1.6, "100 K": 5.2, "200 K": 12.9, "298 K": 19.6, "600 K": 34.2, "1000 K": 46.3}, "isochoric_heat_capacity_J_per_K_mol_atoms": {"50 K": 3.1, "100 K": 7.8, "200 K": 14.7, "298 K": 18.5, "600 K": 22.8, "1000 K": 24.1}, "isochoric_specific_heat_at_298_K_J_per_g_K": 0.583, "mean_on_site_force_constant_N_per_m": {"Mg": 148, "Se": 521, "O": 239}, "rms_displacement_along_one_axis_at_298_K_Å": {"Mg": 0.093, "Se": 0.098, "O": 0.106}, "rms_displacement_along_one_axis_at_0_K_Å": {"Mg": 0.053, "Se": 0.041, "O": 0.06}, "rms_displacement_by_axis_at_298_K_Å": {"Mg": {"a": 0.099, "b": 0.091, "c": 0.086}, "Se": {"a": 0.101, "b": 0.095, "c": 0.1}, "O": {"a": 0.108, "b": 0.109, "c": 0.098}}}, "structure": {"cell": {"a": 12.593, "b": 5.251, "c": 11.558, "beta": 100.65}, "sites": [["Mg", "8f", 0.2355, 0.1637, 0.3567], ["Se", "4e", 0, 0.8831, 0.25], ["Se", "8f", 0.1463, 0.1405, 0.0682], ["O", "8f", 0.0773, 0.0771, 0.344], ["O", "8f", 0.1129, 0.1378, 0.637], ["O", "8f", 0.2035, 0.3171, 0.1875], ["O", "8f", 0.2421, 0.4929, 0.4664]], "relaxed_in": "r²SCAN", "starting_structure": "a guess, made by putting other elements into another crystal's structure, and relaxing or resizing it with learned potentials"}, "ground_state": {"method": "r²SCAN", "program": "dft", "energy_above_hull_meV_per_atom": 21, "magnetic_order": "none"}, "notes_on_the_results": {"notes": ["The zone's boundary is listed only where a wave doubles the cell. The softest mode there has 57% of its kinetic energy on Se, 30% on O and 12% on Mg.", "The remaining notes are on the crystal's structure and ground state.", "Learned potentials relaxed some other structures of this formula and put them higher, and DFT didn't calculate them, so one may still be lower."]}, "run_times": {"this_property": ["r²SCAN single point (26 atoms, 40 k-points): 23 s on 4 vCPUs (AMD EPYC).", "r²SCAN single point, 181 runs: from 9 s (26 atoms, 40 k-points) to 41 s (52 atoms, 20 k-points) on 16 vCPUs, summing to 56 min.", "r²SCAN DFPT permittivity and Born charges with their ground state (26 atoms, 24 k-points, further k-points of its own for the field's response): 18 s on 16 vCPUs (AMD EPYC).", "phonopy, phonon spectrum and thermal properties from given force constants (26 atoms): 14 s on 4 vCPUs (AMD EPYC).", "phonopy, phonon density of states from given force constants (26 atoms): 5 s on 4 vCPUs (AMD EPYC).", "phonopy, phonon dispersion from given force constants (26 atoms): 3 s on 4 vCPUs (AMD EPYC).", "Together these used 15 vCPU-hours."]}}